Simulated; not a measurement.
{"material": "Im-3m Fe(110) on 6H SiC(0001)B", "family": "metals on semiconductors and insulators", "design": {"substrate": "SiC 6H", "film": "Fe", "fit": 1}, "method": "One abrupt interface between two stoichiometric slabs in vacuum, at 0 K, with the film strained to the substrate. Indices are on the axes of each space group's standard setting. Each crystal was relaxed beforehand in r²SCAN+rVV10 in VASP. The learned potential PET-MAD ranked its faces and endings, and with D3 chose the arrangement, and but for magnetic metals and some other magnets set the film's thinning and inner displacements and each slab's far face, which DFT holds as they are. r²SCAN+rVV10 in our DFT code (PAW, 480 eV, dipole correction) relaxed up to 6 Å on each side of the interface, and the same atoms of each slab alone, for up to three pairs of endings. The values are those of the pair with the highest work of separation less the cost of its two cuts, which is the potential's less what the bare slabs gain in DFT. Band edges are those of the unstrained bulk crystals in HSE06, plus any spin–orbit shift from r²SCAN in VASP, lined up by the atoms' potentials in each slab's middle, and followed to the interface along any field there.", "check_against_measurements": {"summary": "The barriers were compared with published measurements on 249 pairs, whatever face was measured and with a pair's two barriers related by its measured gap, and were 0.45 eV off for electrons and 0.53 for holes (root mean square), with the largest misses on wide gaps. Their differences between two substrates under one metal beat predicting none, though for electrons only narrowly without the gaps of over 5 eV, but those between two metals on one substrate didn't: they were 0.44 eV off against 0.38, though 70% of those measured at 0.2 eV or more had the right sign. The works were compared with those of 62 pairs, mostly from liquid drops on ceramics or glass and then raised by 28% (the median by which the solid metals' calculated surface energies exceed their liquids' measured surface tensions), and were 0.76 J/m² too high on average, most of all on nitrides, SiC and diamond, and their differences were worse than predicting none (1.04 against 0.54 J/m²). The dipole is unchecked. Where two metals' barriers were calculated to differ by 0.65 eV or more, the measured difference was typically a third of that, so a ranking of metals is the calculation's, and may not hold in real contacts. The 25 electron barriers that were calculated at 0.6 eV or less, with 1.5 eV or more for holes, were 0.5 eV too low on average. About a fifth of the library was added after this comparison: most of its magnets, ordered alloys and semimetals, every crystal of over 24 atoms, and those with Pr, Nd or a noble gas. Eleven electron barriers with those metals, seven of them Cr's, were then 0.77 eV off, or 0.43 without Cr on BN, which was 2.2 eV too low. Three more were stopped unfinished.", "properties": {"electron barrier": {"bar": "missed, with an error in a change of substrate of 0.63 eV, against a bar of 0.40 and 1.31 for predicting no change", "least_change_taken_as_resolved": "0.65 eV"}, "hole barrier": {"bar": "missed, with an error in a change of substrate of 0.80 eV, against a bar of 0.40 and 1.71 for predicting no change", "least_change_taken_as_resolved": "0.8 eV"}}, "failed": {"a barrier's change between two metals on one substrate": "an error of 0.44 eV, against a bar of 0.40 and 0.38 for predicting no change", "work of separation": "an error in a change of 1.04 J/m², against a bar of 0.45 and 0.54 for predicting no change"}}, "known_limit": "Against measurements of liquid metals on crystals with a gap, this method's works of separation did worse than predicting no change. They are those of ideal, clean faces, and can be many times the measured ones, above all on diamond, SiC and nitrides.", "warnings": ["Nothing tests how far the two crystals would react in time, or whether this interface could be grown. Other faces, endings or oxygen contents can give very different values."], "caution": "Some of these results are doubtful; see the notes after them.", "substrate": {"formula": "SiC", "space_group": "P6_3mc (6H)", "lattice_lengths_A": [3.074, 3.074, 15.086], "face": "(0001)B", "cells_in_the_ending": 4, "outer_planes_before_relaxing": "C₃, Si₄ at 0.6 Å, C₄ at 2.5 Å", "on_the_relaxed_bare_face": "each element's outermost atom lies at a depth of 0.0 Å for C and 0.5 Å for Si", "hse06_gap_eV": 2.91, "r2scan_rvv10_gap_without_spin_orbit_coupling_eV": 2.36, "spin_orbit_coupling_included": false, "bare_ionisation_energy_eV": 7.37, "bare_electron_affinity_eV": 4.46}, "film": {"formula": "Fe", "space_group": "Im-3m", "lattice_lengths_A": [2.855, 2.855, 2.855], "face": "(110)", "cells_in_the_ending": 1, "outer_planes_before_relaxing": "Fe, Fe at 2.0 Å", "note": "The lattice lengths are the unstrained crystal's, and the bare levels the strained film's.", "bare_work_function_eV": 4.86}, "fit": "11 cells of Fe(110) on 8 of SiC(0001)B, with [3-3-1] along [11-20], in 65.5 Å² and 210 atoms; the film is strained by +4.9% and −1.6% in the plane and −1.8% along its normal", "values": {"electron_barrier_eV": 0.94, "hole_barrier_eV": 1.98, "work_of_separation_J_per_m2": 4.22, "shortest_distance_across_A": 1.93, "interface_dipole_eV": -0.54}, "standard_errors": {"electron_barrier_eV": 0.08, "hole_barrier_eV": 0.08, "interface_dipole_eV": 0.08}, "definitions": {"electron_barrier_eV": "The substrate's conduction edge less the Fermi level.", "hole_barrier_eV": "The Fermi level less the substrate's valence edge.", "work_of_separation_J_per_m2": "The energy to part the interface into two relaxed slabs, with the film still strained.", "shortest_distance_across_A": "The shortest distance between an atom of the substrate and one of the film.", "interface_dipole_eV": "How far joining raises the film's levels against the substrate's, from where a common vacuum level puts them.", "standard_errors": "Rough allowances for tied endings, a field in a slab, charge in r²SCAN's bands or a semimetal's gap on the k-mesh. They aren't statistical, and leave out the method's own error."}, "search": ["the learned potential PET-MAD, with D3's dispersion, relaxed 30 placings of 3 pairs of endings, and has a work of separation of 5.06 J/m² for this one", "SiC(0001)B is made neutral by a partly filled outer plane, and ends, before relaxing and in 4 cells of its face, in C₃, Si₄ at 0.6 Å, C₄ at 2.5 Å", "the potential has no spin, and was given Cr in place of Fe", "in the search, ferromagnetic Fe kept its bulk's structure throughout"], "other_endings": [], "bonding": "shortest distance across 1.93 Å (Fe–C, the film's atom first); contacts within 1.17 times their covalent radii and 0.7 Å of both atoms' shortest: Fe–C 18.3 per nm² at 1.93–2.43 Å, Fe–Si 21.4 per nm² at 2.40–2.82 Å", "structure": {"cell_A": [[6.149, 0.0, 0.0], [0.0, 10.65, 0.0], [0.0, 0.0, 48.0]], "symbols": "C Si Si Si Si C C C C Si Si Si Si C C C C Si Si Si Si C C C C Si Si Si Si C C C C Si Si Si Si C C C C Si Si Si Si C C C C Si Si Si Si C C C C Si Si Si Si C C C C Si Si Si Si C C C C Si Si Si Si C C C C Si Si Si Si C C C C Si Si Si Si C C C C Si Si Si Si C C C C Si Si Si Si C C C C Si Si Si Si C C C C Si Si Si Si C C C C Si Si Si Si C C C C Si Si Si Si C C C Fe Fe Fe Fe Fe Fe Fe Fe Fe Fe Fe Fe Fe Fe Fe Fe Fe Fe Fe Fe Fe Fe Fe Fe Fe Fe Fe Fe Fe Fe Fe Fe Fe Fe Fe Fe Fe Fe Fe Fe Fe Fe Fe Fe Fe Fe Fe Fe Fe Fe Fe Fe Fe Fe Fe Fe Fe Fe Fe Fe Fe Fe Fe Fe Fe Fe", "substrate_atoms": 144, "positions_from_the_learned_potential_A": [[4.61, 4.44, 7.42], [4.61, 0.89, 8.06], [3.13, 3.59, 8.31], [1.54, 0.82, 8.31], [6.09, 3.59, 8.31], [1.54, 4.45, 8.77], [3.09, 1.77, 8.77], [4.61, 4.44, 9.13], [6.13, 1.77, 8.77], [1.54, 4.44, 10.74], [3.08, 1.77, 10.74], [4.61, 4.44, 10.91], [6.14, 1.77, 10.74], [6.13, 0.01, 11.39], [4.61, 2.64, 11.39], [3.09, 0.01, 11.39], [1.54, 2.66, 11.34], [0.0, 0.0, 13.29], [4.61, 2.66, 13.29], [3.07, -0.0, 13.29], [1.54, 2.66, 13.29], [1.54, 4.44, 13.92], [3.07, 1.77, 13.92], [4.61, 4.44, 13.92], [-0.0, 1.77, 13.92], [1.54, 4.44, 15.8], [3.07, 1.77, 15.8], [4.61, 4.44, 15.8], [-0.0, 1.77, 15.8], [4.61, 0.89, 16.43], [3.07, 3.55, 16.43], [1.54, 0.89, 16.43], [-0.0, 3.55, 16.43], [4.61, 0.89, 18.32], [3.07, 3.55, 18.32], [1.54, 0.89, 18.32], [-0.0, 3.55, 18.32], [0.0, 0.0, 18.94], [4.61, 2.66, 18.94], [3.07, -0.0, 18.94], [1.54, 2.66, 18.94], [0.0, 0.0, 20.83], [4.61, 2.66, 20.83], [3.07, -0.0, 20.83], [1.54, 2.66, 20.83], [4.61, 0.89, 21.46], [3.07, 3.55, 21.46], [1.54, 0.89, 21.46], [-0.0, 3.55, 21.46], [4.61, 0.89, 23.35], [3.07, 3.55, 23.35], [1.54, 0.89, 23.35], [-0.0, 3.55, 23.35], [1.54, 4.43, 23.97], [3.07, 1.77, 24.0], [4.61, 4.44, 23.98], [0.0, 1.77, 23.98], [1.55, 4.44, 25.84], [3.07, 1.78, 25.88], [4.62, 4.44, 25.87], [6.13, 1.77, 25.86], [6.12, 10.64, 26.49], [4.62, 2.66, 26.47], [3.07, 10.63, 26.52], [1.51, 2.68, 26.5], [5.97, 10.5, 28.38], [4.58, 2.7, 28.35], [2.98, 0.1, 28.41], [1.4, 2.73, 28.39], [3.02, 1.89, 28.91], [4.74, 4.47, 28.98], [6.04, 1.7, 29.08], [1.54, 9.76, 7.42], [1.54, 6.21, 8.06], [0.06, 8.91, 8.31], [4.61, 6.14, 8.31], [3.02, 8.91, 8.31], [4.61, 9.78, 8.77], [0.01, 7.09, 8.77], [1.54, 9.76, 9.13], [3.06, 7.09, 8.77], [4.61, 9.77, 10.74], [0.0, 7.09, 10.74], [1.54, 9.76, 10.91], [3.07, 7.1, 10.74], [3.06, 5.34, 11.39], [1.54, 7.97, 11.39], [0.02, 5.33, 11.39], [4.61, 7.99, 11.34], [3.07, 5.32, 13.29], [1.54, 7.99, 13.29], [-0.0, 5.32, 13.29], [4.61, 7.99, 13.29], [4.61, 9.76, 13.92], [-0.0, 7.1, 13.92], [1.54, 9.76, 13.92], [3.07, 7.1, 13.92], [4.61, 9.76, 15.8], [-0.0, 7.1, 15.8], [1.54, 9.76, 15.8], [3.07, 7.1, 15.8], [1.54, 6.21, 16.43], [-0.0, 8.87, 16.43], [4.61, 6.21, 16.43], [3.07, 8.87, 16.43], [1.54, 6.21, 18.32], [-0.0, 8.87, 18.32], [4.61, 6.21, 18.32], [3.07, 8.87, 18.32], [3.07, 5.32, 18.94], [1.54, 7.99, 18.94], [-0.0, 5.32, 18.94], [4.61, 7.99, 18.94], [3.07, 5.32, 20.83], [1.54, 7.99, 20.83], [-0.0, 5.32, 20.83], [4.61, 7.99, 20.83], [1.54, 6.21, 21.46], [-0.0, 8.87, 21.46], [4.61, 6.21, 21.46], [3.07, 8.87, 21.46], [1.54, 6.21, 23.35], [-0.0, 8.87, 23.35], [4.61, 6.21, 23.35], [3.07, 8.87, 23.35], [4.61, 9.77, 23.97], [0.0, 7.1, 23.95], [1.54, 9.77, 23.98], [3.08, 7.09, 23.97], [4.6, 9.76, 25.83], [0.01, 7.1, 25.82], [1.52, 9.77, 25.85], [3.08, 7.09, 25.85], [3.07, 5.3, 26.51], [1.53, 8.0, 26.41], [0.03, 5.32, 26.47], [4.64, 8.0, 26.41], [3.11, 5.4, 28.45], [1.59, 7.99, 28.26], [0.15, 5.28, 28.36], [4.74, 7.99, 28.29], [0.09, 7.08, 28.96], [1.44, 9.73, 29.04], [3.16, 7.2, 28.75], [0.65, 9.52, 40.58], [0.93, 8.07, 38.6], [0.65, 9.52, 36.62], [0.93, 8.07, 34.63], [0.65, 9.52, 32.65], [0.93, 8.07, 30.67], [2.33, 0.81, 40.58], [2.61, 10.0, 38.6], [2.33, 0.81, 36.62], [2.61, 10.0, 34.63], [2.33, 0.81, 32.65], [2.61, 10.0, 30.67], [2.89, 8.55, 40.58], [3.16, 7.1, 38.6], [2.89, 8.55, 36.62], [3.16, 7.1, 34.63], [2.89, 8.55, 32.65], [3.16, 7.1, 30.67], [4.56, 10.49, 40.58], [4.84, 9.03, 38.6], [4.56, 10.49, 36.62], [4.84, 9.03, 34.63], [4.56, 10.49, 32.65], [4.84, 9.03, 30.67], [0.09, 1.77, 40.58], [0.37, 0.32, 38.6], [0.09, 1.77, 36.62], [0.37, 0.32, 34.63], [0.09, 1.77, 32.65], [0.37, 0.32, 30.67], [1.77, 3.71, 40.58], [2.05, 2.26, 38.6], [1.77, 3.71, 36.62], [2.05, 2.26, 34.63], [1.77, 3.71, 32.65], [2.05, 2.26, 30.67], [4.0, 2.74, 40.58], [4.28, 1.29, 38.6], [4.0, 2.74, 36.62], [4.28, 1.29, 34.63], [4.0, 2.74, 32.65], [4.28, 1.29, 30.67], [5.68, 4.68, 40.58], [5.96, 3.23, 38.6], [5.68, 4.68, 36.62], [5.96, 3.23, 34.63], [5.68, 4.68, 32.65], [5.96, 3.23, 30.67], [1.21, 6.61, 40.58], [1.49, 5.16, 38.6], [1.21, 6.61, 36.62], [1.49, 5.16, 34.63], [1.21, 6.61, 32.65], [1.49, 5.16, 30.67], [3.44, 5.65, 40.58], [3.72, 4.19, 38.6], [3.44, 5.65, 36.62], [3.72, 4.19, 34.63], [3.44, 5.65, 32.65], [3.72, 4.19, 30.67], [5.12, 7.58, 40.58], [5.4, 6.13, 38.6], [5.12, 7.58, 36.62], [5.4, 6.13, 34.63], [5.12, 7.58, 32.65], [5.4, 6.13, 30.67]], "relaxed_positions_A": [[4.61, 4.44, 7.42], [4.61, 0.89, 8.06], [3.13, 3.59, 8.31], [1.54, 0.82, 8.31], [6.09, 3.59, 8.31], [1.54, 4.45, 8.77], [3.09, 1.77, 8.77], [4.61, 4.44, 9.13], [6.13, 1.77, 8.77], [1.54, 4.44, 10.74], [3.08, 1.77, 10.74], [4.61, 4.44, 10.91], [6.14, 1.77, 10.74], [6.13, 0.01, 11.39], [4.61, 2.64, 11.39], [3.09, 0.01, 11.39], [1.54, 2.66, 11.34], [0.0, 0.0, 13.29], [4.61, 2.66, 13.29], [3.07, 0.0, 13.29], [1.54, 2.66, 13.29], [1.54, 4.44, 13.92], [3.07, 1.77, 13.92], [4.61, 4.44, 13.92], [0.0, 1.77, 13.92], [1.54, 4.44, 15.8], [3.07, 1.77, 15.8], [4.61, 4.44, 15.8], [0.0, 1.77, 15.8], [4.61, 0.89, 16.43], [3.07, 3.55, 16.43], [1.54, 0.89, 16.43], [0.0, 3.55, 16.43], [4.61, 0.89, 18.32], [3.07, 3.55, 18.32], [1.54, 0.89, 18.32], [0.0, 3.55, 18.32], [0.0, 0.0, 18.94], [4.61, 2.66, 18.94], [3.07, 0.0, 18.94], [1.54, 2.66, 18.94], [0.0, 0.0, 20.83], [4.61, 2.66, 20.83], [3.07, 0.0, 20.83], [1.54, 2.66, 20.83], [4.61, 0.89, 21.46], [3.07, 3.55, 21.46], [1.54, 0.89, 21.46], [0.0, 3.55, 21.46], [4.61, 0.89, 23.35], [3.07, 3.55, 23.35], [1.54, 0.89, 23.35], [0.0, 3.55, 23.35], [1.54, 4.43, 23.97], [3.07, 1.77, 23.98], [4.61, 4.44, 23.97], [0.0, 1.77, 23.97], [1.54, 4.44, 25.86], [3.06, 1.78, 25.89], [4.61, 4.45, 25.87], [6.13, 1.78, 25.87], [6.13, 10.64, 26.48], [4.6, 2.67, 26.45], [3.08, 10.64, 26.51], [1.5, 2.68, 26.51], [6.04, 10.54, 28.39], [4.55, 2.68, 28.33], [2.98, 0.06, 28.44], [1.41, 2.63, 28.42], [3.01, 1.84, 28.93], [4.68, 4.44, 28.95], [6.01, 1.7, 29.0], [1.54, 9.76, 7.42], [1.54, 6.21, 8.06], [0.06, 8.91, 8.31], [4.61, 6.14, 8.31], [3.02, 8.91, 8.31], [4.61, 9.78, 8.77], [0.01, 7.09, 8.77], [1.54, 9.76, 9.13], [3.06, 7.09, 8.77], [4.61, 9.77, 10.74], [0.0, 7.09, 10.74], [1.54, 9.76, 10.91], [3.07, 7.1, 10.74], [3.06, 5.34, 11.39], [1.54, 7.97, 11.39], [0.02, 5.33, 11.39], [4.61, 7.99, 11.34], [3.07, 5.32, 13.29], [1.54, 7.99, 13.29], [0.0, 5.32, 13.29], [4.61, 7.99, 13.29], [4.61, 9.76, 13.92], [0.0, 7.1, 13.92], [1.54, 9.76, 13.92], [3.07, 7.1, 13.92], [4.61, 9.76, 15.8], [0.0, 7.1, 15.8], [1.54, 9.76, 15.8], [3.07, 7.1, 15.8], [1.54, 6.21, 16.43], [0.0, 8.87, 16.43], [4.61, 6.21, 16.43], [3.07, 8.87, 16.43], [1.54, 6.21, 18.32], [0.0, 8.87, 18.32], [4.61, 6.21, 18.32], [3.07, 8.87, 18.32], [3.07, 5.32, 18.94], [1.54, 7.99, 18.94], [0.0, 5.32, 18.94], [4.61, 7.99, 18.94], [3.07, 5.32, 20.83], [1.54, 7.99, 20.83], [0.0, 5.32, 20.83], [4.61, 7.99, 20.83], [1.54, 6.21, 21.46], [0.0, 8.87, 21.46], [4.61, 6.21, 21.46], [3.07, 8.87, 21.46], [1.54, 6.21, 23.35], [0.0, 8.87, 23.35], [4.61, 6.21, 23.35], [3.07, 8.87, 23.35], [4.61, 9.77, 23.96], [0.0, 7.1, 23.96], [1.54, 9.77, 23.97], [3.08, 7.1, 23.97], [4.61, 9.76, 25.84], [0.02, 7.1, 25.84], [1.53, 9.76, 25.86], [3.08, 7.09, 25.86], [3.07, 5.32, 26.51], [1.55, 8.0, 26.43], [0.02, 5.33, 26.47], [4.64, 8.0, 26.42], [3.13, 5.4, 28.46], [1.6, 8.01, 28.31], [0.09, 5.3, 28.38], [4.74, 7.99, 28.29], [0.1, 7.11, 28.96], [1.49, 9.75, 29.03], [3.17, 7.23, 28.85], [0.64, 9.5, 40.58], [0.92, 8.05, 38.59], [0.64, 9.5, 36.61], [0.91, 8.04, 34.64], [0.62, 9.51, 32.68], [0.84, 8.1, 30.71], [2.32, 0.79, 40.58], [2.6, 9.99, 38.59], [2.32, 0.79, 36.61], [2.6, 9.98, 34.65], [2.32, 0.79, 32.7], [2.55, 9.99, 30.81], [2.88, 8.53, 40.58], [3.16, 7.08, 38.59], [2.88, 8.53, 36.61], [3.15, 7.08, 34.63], [2.86, 8.53, 32.68], [3.11, 7.0, 30.77], [4.56, 10.47, 40.58], [4.84, 9.02, 38.59], [4.56, 10.47, 36.61], [4.83, 9.02, 34.63], [4.55, 10.47, 32.62], [4.77, 9.15, 30.48], [0.08, 1.76, 40.58], [0.36, 0.31, 38.59], [0.08, 1.76, 36.61], [0.36, 0.31, 34.64], [0.09, 1.77, 32.65], [0.36, 0.33, 30.7], [1.76, 3.69, 40.58], [2.04, 2.24, 38.59], [1.76, 3.69, 36.61], [2.04, 2.25, 34.65], [1.77, 3.71, 32.65], [2.1, 2.28, 30.77], [4.0, 2.73, 40.58], [4.28, 1.27, 38.59], [4.0, 2.73, 36.61], [4.28, 1.27, 34.64], [4.01, 2.71, 32.67], [4.25, 1.21, 30.59], [5.67, 4.66, 40.58], [5.95, 3.21, 38.59], [5.67, 4.66, 36.61], [5.95, 3.21, 34.63], [5.68, 4.64, 32.62], [5.99, 3.19, 30.57], [1.2, 6.6, 40.58], [1.48, 5.15, 38.59], [1.2, 6.6, 36.61], [1.48, 5.14, 34.63], [1.18, 6.57, 32.62], [1.54, 5.0, 30.41], [3.44, 5.63, 40.58], [3.72, 4.18, 38.59], [3.44, 5.63, 36.61], [3.72, 4.18, 34.65], [3.44, 5.61, 32.7], [3.76, 4.18, 30.75], [5.12, 7.57, 40.58], [5.4, 6.11, 38.59], [5.12, 7.57, 36.61], [5.4, 6.11, 34.63], [5.1, 7.57, 32.61], [5.45, 6.08, 30.65]], "largest_force_eV_per_A": 0.052}, "notes_on_the_results": {"warnings": ["The slab of SiC carries a field, by which its levels are put 0.54 eV higher at the interface than in its middle. The values are less sure for that.", "Alone, the slab of SiC has states deep in its gap, as a face that isn't fully reconstructed does. Its bare levels, the dipole and the work may therefore be far from a real surface's, and so may the line-up where the crystals hardly bond."]}, "run_times": ["structure search with the learned potential PET-MAD and D3 (210 atoms): 772 s on 16 vCPUs (AMD EPYC).", "r²SCAN+rVV10 potentials and edges of a bulk crystal in our DFT code (12 atoms): 10 s on 16 vCPUs (AMD EPYC).", "HSE06 band edges of a bulk crystal in our DFT code (12 atoms): 13 s on 16 vCPUs (Intel Xeon).", "r²SCAN+rVV10 relaxation of a slab in our DFT code, 3 runs (66 to 210 atoms): 135 to 3,443 s each on 16 vCPUs (AMD EPYC).", "r²SCAN+rVV10 single point of a slab in our DFT code (210 atoms): 1,410 s on 60 vCPUs (Intel Xeon).", "r²SCAN+rVV10 single point of a slab in our DFT code, 2 runs (66 to 144 atoms): 136 to 292 s each on 16 vCPUs (AMD EPYC, Intel Xeon)."]}